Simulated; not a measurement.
{"material": "Pnma LaGaO₃(110) on P6₃/mmc WSe₂(0001)", "family": "junctions of semiconductors and insulators", "design": {"substrate": "WSe2", "film": "LaGaO3", "fit": 1}, "method": "One abrupt interface between two stoichiometric slabs in vacuum, at 0 K, with the film strained to the substrate. Indices are on the axes of each space group's standard setting. Each crystal was relaxed beforehand in r²SCAN+rVV10 in VASP. The learned potential PET-MAD ranked its faces and endings, and with D3 chose the arrangement, and but for magnetic metals and some other magnets set the film's thinning and inner displacements and each slab's far face, which DFT holds as they are. r²SCAN+rVV10 in our DFT code (PAW, 480 eV, dipole correction) relaxed up to 6 Å on each side of the interface, and the same atoms of each slab alone, for up to three pairs of endings. The values are those of the pair with the highest work of separation less the cost of its two cuts, which is the potential's less what the bare slabs gain in DFT. Band edges are those of the unstrained bulk crystals in HSE06, plus any spin–orbit shift from r²SCAN in VASP, lined up by the atoms' potentials in each slab's middle, and followed to the interface along any field there.", "check_against_measurements": {"summary": "The valence offsets were compared with published measurements on 103 pairs, whatever face was measured, and the conduction offsets on 40, many of them derived from measured gaps. They were 0.91 and 0.93 eV off (root mean square). Half of the valence offsets were within 0.38 eV, but 19 missed by over 1 eV, and the worst by 3.9 eV. Sorted afterwards, those with a face that is said to be made neutral by a partly filled plane, or with a warning of a field, did no better than predicting no change, and those with a gap of over 6 eV were about 1.2 eV off. The work and the dipole are unchecked. About a fifth of the library was added after this comparison: most of its magnets, ordered alloys and semimetals, every crystal of over 24 atoms, and those with Pr, Nd or a noble gas.", "properties": {"valence offset": {"bar": "missed, with a mean error in a change of 0.92 eV, against a bar of 0.35 and 1.76 for predicting no change", "least_change_taken_as_resolved": "0.95 eV"}, "conduction offset": {"bar": "missed, with a mean error in a change of 0.70 eV, against a bar of 0.35 and 1.42 for predicting no change", "least_change_taken_as_resolved": "0.95 eV"}}}, "warnings": ["Nothing tests how far the two crystals would react in time, or whether this interface could be grown. Other faces, endings or oxygen contents can give very different values."], "caution": "Some of these results are doubtful; see the notes after them.", "substrate": {"formula": "WSe2", "space_group": "P6_3/mmc", "lattice_lengths_A": [3.299, 3.299, 13.083], "face": "(0001)", "cells_in_the_ending": 1, "outer_planes_before_relaxing": "Se, W at 1.7 Å", "on_the_relaxed_bare_face": "each element's outermost atom lies at a depth of 0.0 Å for Se and 1.7 Å for W", "hse06_gap_eV": 1.42, "r2scan_rvv10_gap_without_spin_orbit_coupling_eV": 1.12, "spin_orbit_coupling_included": true, "bare_ionisation_energy_eV": 5.12, "bare_electron_affinity_eV": 3.7}, "film": {"formula": "LaGaO3", "space_group": "Pnma", "lattice_lengths_A": [5.491, 7.771, 5.51], "face": "(110)", "cells_in_the_ending": 1, "outer_planes_before_relaxing": "LaO₂, O at 0.3 Å, Ga₂ at 1.2 Å, LaO₃ at 2.2 Å (the cut goes through a plane of La₂O₅, and leaves it partly filled, with LaO₂)", "on_the_relaxed_bare_face": "each element's outermost atom lies at a depth of 0.0 Å for O, 0.1 Å for La and 1.0 Å for Ga", "note": "The lattice lengths are the unstrained crystal's, and the bare levels the strained film's.", "hse06_gap_eV": 5.5, "r2scan_rvv10_gap_without_spin_orbit_coupling_eV": 4.46, "spin_orbit_coupling_included": true, "bare_ionisation_energy_eV": 7.11, "bare_electron_affinity_eV": 1.6}, "fit": "1 cell of LaGaO₃(110) on 6 of WSe₂(0001), with [001] along [1-100], in 56.6 Å² and 162 atoms; the film is strained by +4.0% and +3.7% in the plane and −2.4% along its normal", "values": {"valence_offset_eV": -2.04, "conduction_offset_eV": 2.05, "work_of_separation_J_per_m2": 0.36, "shortest_distance_across_A": 3.09, "interface_dipole_eV": -0.05, "alignment": "straddling (type I), with the lower conduction edge in WSe₂ and the higher valence edge in WSe₂"}, "standard_errors": {"work_of_separation_J_per_m2": 0.02, "valence_offset_eV": 0.06, "conduction_offset_eV": 0.06, "interface_dipole_eV": 0.08, "shortest_distance_across_A": 0.02}, "definitions": {"valence_offset_eV": "The film's valence edge less the substrate's.", "conduction_offset_eV": "The film's conduction edge less the substrate's.", "work_of_separation_J_per_m2": "The energy to part the interface into two relaxed slabs, with the film still strained.", "shortest_distance_across_A": "The shortest distance between an atom of the substrate and one of the film.", "interface_dipole_eV": "How far joining raises the film's levels against the substrate's, from where a common vacuum level puts them.", "standard_errors": "Rough allowances for tied endings, a field in a slab, charge in r²SCAN's bands or a semimetal's gap on the k-mesh. They aren't statistical, and leave out the method's own error."}, "search": ["the learned potential PET-MAD, with D3's dispersion, relaxed 48 placings of 3 pairs of endings, and has a work of separation of 0.38 J/m² for this one", "WSe₂ ends, before relaxing and in one cell of its face, in Se, W at 1.7 Å", "LaGaO₃ ends, before relaxing and in one cell of its face, in LaO₂, O at 0.3 Å, Ga₂ at 1.2 Å, LaO₃ at 2.2 Å (the cut goes through a plane of La₂O₅, and leaves it partly filled, with LaO₂)"], "other_endings": ["in the same DFT with LaGaO₃ ending in LaO, O₂ at 0.3 Å, Ga₂ at 1.4 Å, LaO₃ at 2.4 Å (the cut goes through a plane of LaO₃, and leaves it partly filled, with LaO), which ranks 0.00 J/m² behind: valence offset −1.91 eV, conduction offset +2.18 eV, dipole +0.11 eV and work of separation 0.40 J/m², with a bare ionisation energy of 7.14 eV for LaGaO₃ and O–Se nearest across (its joined cell's furthest atom, of O, moved 0.93 Å; less sure, for a rearranged bare slab)", "in the same DFT with LaGaO₃ ending in LaO₂, O at 0.4 Å, Ga₂ at 1.2 Å, LaO₃ at 2.2 Å (the cut goes through a plane of La₂O₅, and leaves it partly filled, with LaO₂), which ranks 0.04 J/m² behind: valence offset −1.71 eV, conduction offset +2.38 eV, dipole −0.13 eV and work of separation 0.38 J/m², with a bare ionisation energy of 6.70 eV for LaGaO₃ and O–Se nearest across (its joined cell's furthest atom, of O, moved 0.59 Å; less sure, for a rearranged bare slab)", "another pair of endings ties with the first, in this ranking or in the potential's alone, so its values could have come first"], "bonding": "shortest distance across 3.09 Å (O–Se, the film's atom first); contacts within 1.17 times their covalent radii and 0.7 Å of both atoms' shortest: La–Se 5.3 per nm² at 3.35–3.37 Å", "structure": {"cell_A": [[0.0, 5.715, 0.0], [-9.898, 0.0, 0.0], [0.0, 0.0, 60.48]], "symbols": "Se W Se Se W Se Se W Se Se W Se Se W Se Se W Se Se W Se Se W Se Se W Se Se W Se Se W Se Se W Se Se W Se Se W Se Se W Se Se W Se Se W Se Se W Se Se W Se Se W Se Se W Se Se W Se Se W Se Se W Se O O La O Ga Ga O La O O O O La O Ga Ga O La O O O O La O Ga Ga O La O O O O La O Ga Ga O La O O O O La O Ga Ga O La O O O O La O Ga Ga O La O O O O La O Ga Ga O La O O O O La O Ga Ga O La O O O O La O Ga Ga O La O O", "substrate_atoms": 72, "positions_from_the_learned_potential_A": [[-4.94, 0.95, 7.59], [-6.59, 1.9, 9.26], [-4.95, 0.95, 10.92], [-6.6, 1.9, 14.23], [-4.95, 0.95, 15.9], [-6.6, 1.9, 17.57], [-4.95, 0.95, 20.78], [-6.6, 1.9, 22.44], [-4.95, 0.95, 24.11], [-8.25, 2.84, 27.32], [-6.61, 1.88, 28.98], [-8.25, 2.84, 30.64], [-6.59, 3.8, 7.59], [-8.24, 4.76, 9.26], [-6.59, 3.8, 10.92], [-8.25, 4.76, 14.23], [-6.6, 3.81, 15.9], [-8.25, 4.76, 17.57], [-6.6, 3.81, 20.78], [-8.25, 4.76, 22.44], [-6.6, 3.81, 24.11], [-9.9, 5.7, 27.31], [-8.25, 4.75, 28.97], [-9.89, 5.7, 30.64], [-1.64, 0.95, 7.59], [-3.3, 1.9, 9.26], [-1.65, 0.95, 10.92], [-3.3, 1.9, 14.23], [-1.65, 0.95, 15.9], [-3.3, 1.9, 17.57], [-1.65, 0.95, 20.78], [-3.3, 1.9, 22.44], [-1.65, 0.95, 24.11], [-4.95, 2.85, 27.32], [-3.3, 1.9, 28.97], [-4.96, 2.85, 30.63], [-3.29, 3.8, 7.59], [-4.95, 4.76, 9.26], [-3.3, 3.8, 10.92], [-4.95, 4.76, 14.23], [-3.3, 3.81, 15.9], [-4.95, 4.76, 17.57], [-3.3, 3.81, 20.78], [-4.95, 4.76, 22.44], [-3.3, 3.81, 24.11], [-6.6, 5.7, 27.31], [-4.96, 4.76, 28.98], [-6.61, 5.7, 30.64], [-8.24, 0.95, 7.59], [-9.89, 1.9, 9.26], [-8.24, 0.95, 10.92], [-0.0, 1.9, 14.23], [-8.25, 0.95, 15.9], [-0.0, 1.9, 17.57], [-8.25, 0.95, 20.78], [-0.0, 1.9, 22.44], [-8.25, 0.95, 24.11], [-1.65, 2.85, 27.32], [-9.89, 1.88, 28.98], [-1.64, 2.85, 30.62], [-9.89, 3.8, 7.59], [-1.65, 4.76, 9.26], [-9.89, 3.8, 10.92], [-1.65, 4.76, 14.23], [-0.0, 3.81, 15.9], [-1.65, 4.76, 17.57], [-0.0, 3.81, 20.78], [-1.65, 4.76, 22.44], [-0.0, 3.81, 24.11], [-3.3, 5.7, 27.32], [-1.64, 4.76, 28.97], [-3.3, 5.71, 30.63], [-5.52, 2.5, 52.64], [-3.73, 4.99, 52.89], [-3.45, 1.51, 52.69], [-1.28, 2.72, 52.67], [-0.21, 1.73, 51.59], [-5.0, 4.15, 51.88], [-8.88, 0.45, 51.09], [-6.68, 1.72, 50.73], [-3.76, 3.28, 50.66], [-1.78, 1.04, 50.69], [-6.54, 4.26, 50.73], [-4.59, 0.56, 50.62], [-1.66, 4.37, 50.75], [-9.37, 3.13, 50.51], [-8.32, 4.62, 49.76], [-3.36, 1.64, 49.57], [-7.3, 0.32, 48.76], [-5.08, 4.62, 48.65], [-2.11, 2.92, 48.59], [-0.07, 5.01, 48.62], [-4.98, 2.15, 48.46], [-2.94, 0.1, 48.42], [-9.84, 1.72, 48.41], [-7.66, 3.19, 48.38], [-6.64, 1.72, 47.46], [-1.69, 4.57, 47.46], [-5.6, 0.17, 46.62], [-3.41, 1.68, 46.45], [-0.49, 3.3, 46.4], [-8.3, 1.3, 46.39], [-3.27, 4.16, 46.3], [-1.21, 0.46, 46.33], [-8.23, 4.55, 46.28], [-5.99, 3.03, 46.11], [-4.99, 4.57, 45.27], [-0.04, 1.71, 45.27], [-3.98, 0.4, 44.42], [-1.75, 4.6, 44.26], [-8.76, 2.97, 44.21], [-6.7, 4.99, 44.23], [-1.68, 2.13, 44.14], [-9.48, 0.13, 44.13], [-6.57, 1.75, 44.09], [-4.37, 3.26, 43.91], [-3.34, 1.72, 43.08], [-8.29, 4.57, 43.08], [-2.3, 0.17, 42.24], [-0.11, 1.68, 42.07], [-7.1, 3.3, 42.03], [-5.0, 1.3, 42.01], [-9.88, 4.16, 41.92], [-7.82, 0.46, 41.95], [-4.93, 4.55, 41.9], [-2.7, 3.03, 41.73], [-1.69, 4.57, 40.89], [-6.64, 1.71, 40.89], [-0.68, 0.4, 40.05], [-8.35, 4.6, 39.88], [-5.46, 2.97, 39.83], [-3.4, 4.99, 39.85], [-8.28, 2.13, 39.76], [-6.18, 0.13, 39.75], [-3.27, 1.75, 39.71], [-1.08, 3.26, 39.53], [-0.05, 1.72, 38.71], [-4.98, 4.59, 38.67], [-8.91, 0.23, 37.78], [-6.74, 1.71, 37.74], [-3.74, 3.35, 37.72], [-1.69, 1.3, 37.69], [-6.6, 4.14, 37.52], [-4.57, 0.53, 37.58], [-1.59, 4.54, 37.52], [-9.26, 3.1, 37.39], [-8.26, 4.52, 36.39], [-3.32, 1.8, 36.59], [-7.22, 0.3, 35.64], [-5.0, 4.77, 35.38], [-2.07, 2.9, 35.54], [-0.15, 4.9, 35.44], [-4.92, 2.37, 35.47], [-2.92, 0.18, 35.54], [-0.01, 1.7, 35.43], [-7.72, 2.99, 35.04], [-6.49, 1.7, 34.56], [-1.73, 4.96, 34.32], [-5.42, 0.71, 33.49], [-3.27, 1.9, 33.44], [-3.13, 4.19, 33.41], [-1.2, 0.88, 33.52]], "relaxed_positions_A": [[-4.94, 0.95, 7.59], [-6.59, 1.9, 9.26], [-4.95, 0.95, 10.92], [-6.6, 1.9, 14.23], [-4.95, 0.95, 15.9], [-6.6, 1.9, 17.57], [-4.95, 0.95, 20.78], [-6.6, 1.9, 22.44], [-4.95, 0.95, 24.11], [-8.25, 2.83, 27.39], [-6.61, 1.87, 29.06], [-8.25, 2.84, 30.73], [-6.59, 3.8, 7.59], [-8.24, 4.76, 9.26], [-6.59, 3.8, 10.92], [-8.25, 4.76, 14.23], [-6.6, 3.81, 15.9], [-8.25, 4.76, 17.57], [-6.6, 3.81, 20.78], [-8.25, 4.76, 22.44], [-6.6, 3.81, 24.11], [-9.9, 5.69, 27.39], [-8.25, 4.74, 29.05], [-9.88, 5.69, 30.73], [-1.64, 0.95, 7.59], [-3.3, 1.9, 9.26], [-1.65, 0.95, 10.92], [-3.3, 1.9, 14.23], [-1.65, 0.95, 15.9], [-3.3, 1.9, 17.57], [-1.65, 0.95, 20.78], [-3.3, 1.9, 22.44], [-1.65, 0.95, 24.11], [-4.95, 2.84, 27.4], [-3.3, 1.89, 29.06], [-4.97, 2.85, 30.72], [-3.29, 3.8, 7.59], [-4.95, 4.76, 9.26], [-3.3, 3.8, 10.92], [-4.95, 4.76, 14.23], [-3.3, 3.81, 15.9], [-4.95, 4.76, 17.57], [-3.3, 3.81, 20.78], [-4.95, 4.76, 22.44], [-3.3, 3.81, 24.11], [-6.6, 5.69, 27.39], [-4.96, 4.76, 29.06], [-6.61, 5.69, 30.73], [-8.24, 0.95, 7.59], [-9.89, 1.9, 9.26], [-8.24, 0.95, 10.92], [0.0, 1.9, 14.23], [-8.25, 0.95, 15.9], [0.0, 1.9, 17.57], [-8.25, 0.95, 20.78], [0.0, 1.9, 22.44], [-8.25, 0.95, 24.11], [-1.65, 2.84, 27.4], [-9.89, 1.87, 29.06], [-1.63, 2.85, 30.71], [-9.89, 3.8, 7.59], [-1.65, 4.76, 9.26], [-9.89, 3.8, 10.92], [-1.65, 4.76, 14.23], [0.0, 3.81, 15.9], [-1.65, 4.76, 17.57], [0.0, 3.81, 20.78], [-1.65, 4.76, 22.44], [0.0, 3.81, 24.11], [-3.3, 5.7, 27.4], [-1.64, 4.76, 29.06], [-3.3, 5.69, 30.72], [-5.51, 2.51, 52.67], [-3.72, 5.0, 52.91], [-3.44, 1.52, 52.72], [-1.26, 2.73, 52.69], [-0.2, 1.74, 51.61], [-4.99, 4.16, 51.91], [-8.86, 0.46, 51.11], [-6.67, 1.73, 50.75], [-3.75, 3.29, 50.69], [-1.77, 1.06, 50.72], [-6.53, 4.27, 50.75], [-4.58, 0.57, 50.64], [-1.65, 4.38, 50.77], [-9.36, 3.14, 50.54], [-8.31, 4.63, 49.78], [-3.35, 1.66, 49.59], [-7.29, 0.33, 48.78], [-5.07, 4.63, 48.67], [-2.1, 2.93, 48.62], [-0.06, 5.02, 48.65], [-4.97, 2.16, 48.49], [-2.93, 0.11, 48.45], [-9.83, 1.73, 48.44], [-7.65, 3.2, 48.41], [-6.62, 1.73, 47.48], [-1.68, 4.58, 47.48], [-5.59, 0.18, 46.65], [-3.4, 1.69, 46.47], [-0.48, 3.31, 46.43], [-8.29, 1.31, 46.42], [-3.26, 4.17, 46.33], [-1.2, 0.47, 46.35], [-8.22, 4.56, 46.3], [-5.98, 3.04, 46.14], [-4.98, 4.58, 45.29], [-0.03, 1.72, 45.29], [-3.97, 0.41, 44.45], [-1.74, 4.61, 44.28], [-8.75, 2.98, 44.23], [-6.69, 5.0, 44.25], [-1.66, 2.14, 44.16], [-9.47, 0.14, 44.15], [-6.56, 1.76, 44.12], [-4.36, 3.27, 43.94], [-3.33, 1.73, 43.1], [-8.28, 4.58, 43.1], [-2.29, 0.18, 42.27], [-0.1, 1.69, 42.09], [-7.08, 3.31, 42.05], [-4.99, 1.31, 42.04], [-9.87, 4.17, 41.95], [-7.81, 0.47, 41.98], [-4.92, 4.56, 41.93], [-2.69, 3.04, 41.76], [-1.68, 4.58, 40.91], [-6.63, 1.72, 40.92], [-0.67, 0.41, 40.07], [-8.34, 4.61, 39.9], [-5.45, 2.98, 39.86], [-3.39, 5.0, 39.88], [-8.27, 2.14, 39.79], [-6.17, 0.14, 39.78], [-3.26, 1.76, 39.74], [-1.07, 3.27, 39.56], [-0.03, 1.73, 38.73], [-4.98, 4.6, 38.7], [-8.91, 0.24, 37.8], [-6.72, 1.72, 37.76], [-3.73, 3.37, 37.72], [-1.69, 1.31, 37.71], [-6.59, 4.15, 37.54], [-4.57, 0.54, 37.61], [-1.57, 4.55, 37.56], [-9.26, 3.1, 37.41], [-8.27, 4.53, 36.42], [-3.3, 1.81, 36.61], [-7.22, 0.3, 35.65], [-5.0, 4.76, 35.42], [-2.05, 2.93, 35.54], [-0.14, 4.91, 35.47], [-4.92, 2.37, 35.49], [-2.93, 0.18, 35.56], [0.02, 1.7, 35.43], [-7.71, 3.0, 35.06], [-6.49, 1.7, 34.58], [-1.74, 4.92, 34.38], [-5.43, 0.73, 33.48], [-3.27, 1.89, 33.47], [-3.16, 4.19, 33.44], [-1.21, 0.83, 33.55]], "largest_force_eV_per_A": 0.042}, "notes_on_the_results": {"warnings": ["In the slab of LaGaO₃, the elements' potentials have shifted from the bulk's by amounts that differ by 0.27 eV, and their mean places its edges.", "LaGaO₃'s bare levels, and so the dipole, are those of its partly filled plane, and may be far from a real surface's. So may the line-up, where the crystals hardly bond.", "The joined cell has rearranged, moving an atom of Se in WSe₂ by 1.9 Å, and another search could end elsewhere.", "Alone, the slab of WSe₂ has rearranged, moving an atom of Se by 1.9 Å, much as in the joined cell. Its bare levels are that slab's, and the work is measured against it."]}, "run_times": ["structure search with the learned potential PET-MAD and D3 (162 atoms): 506 s on 16 vCPUs (AMD EPYC).", "r²SCAN+rVV10 potentials and edges of a bulk crystal in our DFT code, 2 runs (6 to 20 atoms): 6 s each on 16 vCPUs (AMD EPYC).", "HSE06 band edges of a bulk crystal in our DFT code (6 atoms): 15 s on 16 vCPUs (AMD EPYC).", "HSE06 band edges of a bulk crystal in our DFT code (20 atoms): 12 s on 60 vCPUs (AMD EPYC).", "r²SCAN+rVV10 relaxation of a slab in our DFT code, 7 runs (72 to 162 atoms): 59 to 1,009 s each on 16 vCPUs (AMD EPYC, Intel Xeon).", "r²SCAN+rVV10 single point of a slab in our DFT code, 7 runs (72 to 162 atoms): 33 to 278 s each on 16 vCPUs (AMD EPYC, Intel Xeon)."]}